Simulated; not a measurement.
{"formula": "Ra2ZrSe4", "space_group": "I4/mmm", "property": "Bader charges", "method": {"name": "r²SCAN+rVV10, with Bader's analysis of the density", "program": "our DFT code", "known_error": "In our tests on over 100 crystals, our DFT code's and VASP's mean charges of an element differed by 0.01 e in the median, and by about 0.3 e at most, in perchlorates, where our DFT code's match a calculation with all the electrons."}, "notes": ["Sites are numbered by element in the order of the structure's list, and are given only where an element's atoms differ by 0.05 e or more.", "A Bader charge is not an oxidation state: in a salt it's usually smaller, and in an alloy it also counts how the atoms share the space.", "Our own script averages the atoms' charges, and gives any maximum of the density on a bond between two like atoms of a non-metal or metalloid to those atoms.", "The values leave out spin–orbit coupling.", "The remaining notes are on the crystal's structure and ground state.", "Nearly all the compounds of Ra from which the hull is built are copies of like elements' compounds, so a missing competing phase is likelier than usual."], "caution": "The crystal's structure or ground state is in some doubt; see the notes after the results.", "values": {"mean_charges_e": {"Ra": 1.53, "Zr": 2.06, "Se": -1.28}, "charges_of_unlike_sites_e": {"Se1": -1.23, "Se2": -1.33}, "mean_basin_volumes_Å3": {"Ra": 32.9, "Zr": 12.9, "Se": 37.1}}, "structure": {"cell": {"a": 5.201, "c": 16.778}, "sites": [["Ra", "4e", 0, 0, 0.3582], ["Zr", "2a", 0, 0, 0], ["Se", "4c", 0, 0.5, 0], ["Se", "4e", 0, 0, 0.1622]], "relaxed_in": "r²SCAN+rVV10", "starting_structure": "a guess, made by putting other elements into another crystal's structure, with its cell estimated from like compounds, by learned potentials and a fit to DFT's volumes"}, "ground_state": {"method": "r²SCAN+rVV10", "program": "our DFT code", "energy_above_hull_meV_per_atom": 0, "magnetic_order": "none"}, "notes_on_the_results": {"notes": ["The remaining notes are on the crystal's structure and ground state.", "At its size, the gap in r²SCAN+rVV10 is typically 20 to 40% too narrow, by our tests, and can be under half the real one."]}, "run_times": {"this_property": ["Our DFT code, r²SCAN+rVV10 single point with Bader charges (7 atoms, 147 k-points): 37 s on 4 vCPUs (Intel Xeon)."]}}